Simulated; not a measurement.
{"series": "Paramagnetic Mn on a site of a group-IV crystal, at the charge -1, with S = 2", "what_changes": "the host or the site, and with them perhaps the atom that holds the spin", "about": "These values are gathered from the members' own records, and the series may have further members that aren't given here. A pair of members is compared in the methods that have both. The methods disagree on it if two put it in opposite orders, each by more than any stated margin, and it's otherwise too close to tell if one is within that margin. Signs are counted likewise. A percentage is null where the mean size is within the margin. Agreement between methods doesn't show that they're right.", "quantities": [{"quantity": "the isotropic hyperfine coupling of ⁵⁵Mn, in MHz", "methods_and_checks": ["These are calculated by DFT in VASP, in HSE06, a dielectric-dependent PBE0, r²SCAN and PBEsol, all at HSE06's static structure, with no spin–orbit coupling. Even in the hybrids, a small isotropic part can be off by tens of per cent or more for that reason, as each record's tests on radicals show. Each cell has one k-point. For the same spin density a coupling goes as 1/S. Against measured couplings, HSE06's median error in size was 7% for nuclei other than transition-metal guests' own, which passed our check, and 39% for those, which missed it: d³ and d⁵ ions were too small, and the d⁷ and d⁸ ions of Co, Ni and Cu too large."], "members": [{"member": "Mn_Ge(-1) in germanium", "HSE06": -51.1, "DD-PBE0": -37.7, "PBEsol": -33.4}, {"member": "Mn_Si(-1) in 3C-SiC", "note": "its own record has a further note", "HSE06": -71.0, "DD-PBE0": -66.6, "PBEsol": -52.6}, {"member": "Mn_Si(-1) in 4H-SiC", "note": "on the quasi-cubic site of Si", "HSE06": -74.0, "DD-PBE0": -70.6, "PBEsol": -62.5}, {"member": "Mn_Si(-1) in SiGe, ordered as zinc blende (the real alloy is random)", "note": "has opposed spins", "HSE06": -50.8, "DD-PBE0": -39.6, "PBEsol": -33.1}, {"member": "Mn_Si(-1) in silicon", "HSE06": -46.9, "DD-PBE0": -37.8, "PBEsol": -29.6}]}, {"quantity": "the net spin in the space that is nearer to the guest than to any other atom, in electrons", "methods_and_checks": ["These are calculated by DFT in VASP, in HSE06, a dielectric-dependent PBE0, r²SCAN and PBEsol, all at HSE06's static structure, with no spin–orbit coupling. Even in the hybrids, a small isotropic part can be off by tens of per cent or more for that reason, as each record's tests on radicals show. Each cell has one k-point. For the same spin density a coupling goes as 1/S. Against measured couplings, HSE06's median error in size was 7% for nuclei other than transition-metal guests' own, which passed our check, and 39% for those, which missed it: d³ and d⁵ ions were too small, and the d⁷ and d⁸ ions of Co, Ni and Cu too large."], "members": [{"member": "Mn_Ge(-1) in germanium", "HSE06": 4.479, "DD-PBE0": 4.135, "r²SCAN": 4.253, "PBEsol": 3.929}, {"member": "Mn_Si(-1) in 3C-SiC", "note": "its own record has a further note", "HSE06": 3.811, "DD-PBE0": 3.627, "r²SCAN": 3.522, "PBEsol": 3.035}, {"member": "Mn_Si(-1) in 4H-SiC", "note": "on the quasi-cubic site of Si", "HSE06": 3.854, "DD-PBE0": 3.692, "r²SCAN": 3.639, "PBEsol": 3.369}, {"member": "Mn_Si(-1) in SiGe, ordered as zinc blende (the real alloy is random)", "note": "has opposed spins", "HSE06": 4.465, "DD-PBE0": 4.161, "r²SCAN": 4.243, "PBEsol": 3.909}, {"member": "Mn_Si(-1) in silicon", "HSE06": 4.327, "DD-PBE0": 3.993, "r²SCAN": 4.054, "PBEsol": 3.657}], "agreement": {"margin": 0.02, "all methods": {"on_each_member's_sign": {"agree": 5, "disagree": 0}, "on_each_pair's_order": {"agree": 9, "disagree": 0, "too_close_to_tell": 1}}, "DD-PBE0 against HSE06": {"on_each_member's_sign": {"agree": 5, "disagree": 0}, "on_each_pair's_order": {"agree": 9, "disagree": 0, "too_close_to_tell": 1}, "mean_difference": -0.266, "mean_absolute_difference_as_percent_of_the_mean_size": 6.3, "mean_absolute_difference_in_changes_between_members_as_percent_of_their_mean_size": 26.4}, "r²SCAN against HSE06": {"on_each_member's_sign": {"agree": 5, "disagree": 0}, "on_each_pair's_order": {"agree": 9, "disagree": 0, "too_close_to_tell": 1}, "mean_difference": -0.245, "mean_absolute_difference_as_percent_of_the_mean_size": 5.9, "mean_absolute_difference_in_changes_between_members_as_percent_of_their_mean_size": 10.2}, "PBEsol against HSE06": {"on_each_member's_sign": {"agree": 5, "disagree": 0}, "on_each_pair's_order": {"agree": 9, "disagree": 0, "too_close_to_tell": 1}, "mean_difference": -0.607, "mean_absolute_difference_as_percent_of_the_mean_size": 14.5, "mean_absolute_difference_in_changes_between_members_as_percent_of_their_mean_size": 36.1}}}]}